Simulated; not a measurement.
{"series": "Wet etching by OH⁻, with 3 further water molecules: Si–OH, with H or GeH₃ on the centre", "what_changes": "the number of GeH₃ groups on the centre", "about": "These values are gathered from the members' own records, and the series may have further members that aren't given here. A pair of members is compared in the methods that have both. The methods disagree on it if two put it in opposite orders, each by more than any stated margin, and it's otherwise too close to tell if one is within that margin. Signs are counted likewise. A percentage is null where the mean size is within the margin. Agreement between methods doesn't show that they're right.", "quantities": [{"quantity": "the free-energy barrier at 25 °C, in kJ/mol, as the largest rise from the separate reactants, their complex or an intermediate", "methods_and_checks": ["Each cluster is a free molecule, whose name gives the bond that breaks after a dash, or as atoms 1 and 2 of its SMILES, and one step's rate isn't a film's etch rate. The functionals' values are def2-TZVPD single points by PySCF 2.15.1, in SMD water unless another continuum is named, on B3LYP-D4's structures, which a learned potential proposed, and with B3LYP-D4's vibrations. Any CCSD(T) is Psi4 1.11's DLPNO, with MP2's correction to the basis limit and ωB97M-V's solvation. The separate reactants are the cluster alone, and the etchant with its waters, each at 1 mol/L but for water, which is pure. Every method's barrier is along the path whose top is the lowest found by ωB97M-V, though it may start from a minimum beside that path, and every method's highest free energy is on that same path, which needn't be the lowest by the other methods. These calculations missed their check against measurements. ωB97M-V's barriers are 13 kJ/mol (17%) off on average for molecules in water, and order 49 of 53 clearly different pairs rightly, but its differences are about as far off as the measured ones are large. Against films' etch rates it's 27 kJ/mol (30%) off for Si, Ge and their compounds, and 44 (54%) too low for metals' oxides. It orders only 24 of 35 clear pairs of films rightly, and wrongly makes nitride faster than silica in dilute HF, and Ge slower than Si in H₂O₂.", "Water's own path also runs in such a bath, so a barrier above water's doesn't mean that this etchant slows the step."], "members": [{"member": "SiH₃–OH", "note": "Associative.", "ωB97M-V": 50.4, "PBE0-D3(BJ)": 53.0, "r²SCAN-D4": 53.0, "LC-ωPBE-D3(BJ)": 50.6, "CCSD(T)": 55.4, "ωB97M-V in C-PCM": 51.8}, {"member": "SiH₂(GeH₃)–OH", "note": "Associative.", "ωB97M-V": 55.7, "PBE0-D3(BJ)": 59.6, "r²SCAN-D4": 54.1, "LC-ωPBE-D3(BJ)": 59.1, "CCSD(T)": 65.5, "ωB97M-V in C-PCM": 51.3}, {"member": "SiH(GeH₃)₂–OH", "note": "Associative.", "ωB97M-V": 54.6, "PBE0-D3(BJ)": 61.7, "r²SCAN-D4": 56.9, "ωB97M-V in C-PCM": 51.7}, {"member": "Si(GeH₃)₃–OH", "note": "Associative.", "ωB97M-V": 54.0, "PBE0-D3(BJ)": 62.1, "r²SCAN-D4": 57.6, "ωB97M-V in C-PCM": 50.9}]}, {"quantity": "the path's highest free energy above the separate reactants at 25 °C, in kJ/mol", "methods_and_checks": ["Each cluster is a free molecule, whose name gives the bond that breaks after a dash, or as atoms 1 and 2 of its SMILES, and one step's rate isn't a film's etch rate. The functionals' values are def2-TZVPD single points by PySCF 2.15.1, in SMD water unless another continuum is named, on B3LYP-D4's structures, which a learned potential proposed, and with B3LYP-D4's vibrations. Any CCSD(T) is Psi4 1.11's DLPNO, with MP2's correction to the basis limit and ωB97M-V's solvation. The separate reactants are the cluster alone, and the etchant with its waters, each at 1 mol/L but for water, which is pure. Every method's barrier is along the path whose top is the lowest found by ωB97M-V, though it may start from a minimum beside that path, and every method's highest free energy is on that same path, which needn't be the lowest by the other methods. These calculations missed their check against measurements. ωB97M-V's barriers are 13 kJ/mol (17%) off on average for molecules in water, and order 49 of 53 clearly different pairs rightly, but its differences are about as far off as the measured ones are large. Against films' etch rates it's 27 kJ/mol (30%) off for Si, Ge and their compounds, and 44 (54%) too low for metals' oxides. It orders only 24 of 35 clear pairs of films rightly, and wrongly makes nitride faster than silica in dilute HF, and Ge slower than Si in H₂O₂.", "Water's own path also runs in such a bath, so a barrier above water's doesn't mean that this etchant slows the step."], "members": [{"member": "SiH₃–OH", "ωB97M-V": 39.1, "PBE0-D3(BJ)": 41.2, "r²SCAN-D4": 36.0, "LC-ωPBE-D3(BJ)": 45.1, "CCSD(T)": 43.1, "ωB97M-V in C-PCM": 36.2}, {"member": "SiH₂(GeH₃)–OH", "PBE0-D3(BJ)": 45.4, "r²SCAN-D4": 36.9, "LC-ωPBE-D3(BJ)": 50.6, "CCSD(T)": 49.3, "ωB97M-V in C-PCM": 35.1}, {"member": "SiH(GeH₃)₂–OH", "ωB97M-V": 37.5, "PBE0-D3(BJ)": 42.8, "r²SCAN-D4": 35.0, "LC-ωPBE-D3(BJ)": 45.0, "ωB97M-V in C-PCM": 32.1}, {"member": "Si(GeH₃)₃–OH", "ωB97M-V": 38.4, "r²SCAN-D4": 36.3, "ωB97M-V in C-PCM": 33.6}]}]}